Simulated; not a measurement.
{"step": "Al(CH3)2Cl2* → Al(CH3)2Cl* + Cl*", "face": "Al₃Sc(111)", "method": "r²SCAN+rVV10 single points in two plane-wave PAW programs, our DFT code and VASP 6.6.1 (at 600 eV, mostly on its GW or hard potentials, with real-space projectors and from a rough start in RPBE), on a saddle and the minima on its two sides, as rev-vdW-DF2 made them from a learned potential's path. They share the slab of 64 atoms, the k-mesh and the smearing. Both values are without spin, so that they can be compared. rev-vdW-DF2 found no moment at the saddle, though r²SCAN may have a lower, magnetic state. The minima needn't be the lowest states of the reactants and products, and a star marks what is adsorbed. This tests the programs, and says nothing of the functional's own error.", "bonded": {"before": "Cl to 1 Sc (×2)", "top": "Cl to 1 Sc (×2)", "after": "Al to 1 Al and 1 Sc; Cl to 1 Sc; Cl to 1 Al and 1 Sc"}, "top_above_the_minimum_before_it_eV": {"our DFT code": 0.12, "VASP": 0.124, "difference": "0.004 eV, 3.3% of their mean size"}, "top_above_the_minimum_after_it_eV": {"our DFT code": 0.412, "VASP": 0.424, "difference": "0.012 eV, 2.9% of their mean size"}, "run_times": ["r²SCAN+rVV10 single point on a slab in our DFT code, with a search for lower electronic states, 3 runs (75 atoms): 130 to 140 s each on 16 vCPUs (AMD EPYC)."]}